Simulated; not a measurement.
{"material": "Fm-3m Ir(100) on Pmc2₁ ScAlN₂(110) [wurtzite (10-10)]", "family": "metals on semiconductors and insulators", "design": {"substrate": "ScAlN2", "film": "Ir", "fit": 1}, "method": "One abrupt interface between two stoichiometric slabs in vacuum, at 0 K, with the film strained to the substrate. Indices are on the axes of each space group's standard setting. Each crystal was relaxed beforehand in r²SCAN+rVV10 in VASP. The learned potential PET-MAD ranked its faces and endings, and with D3 chose the arrangement, and but for magnetic metals and some other magnets set the film's thinning and inner displacements and each slab's far face, which DFT holds as they are. r²SCAN+rVV10 in our DFT code (PAW, 480 eV, dipole correction) relaxed up to 6 Å on each side of the interface, and the same atoms of each slab alone, for up to three pairs of endings. The values are those of the pair with the highest work of separation less the cost of its two cuts, which is the potential's less what the bare slabs gain in DFT. Band edges are those of the unstrained bulk crystals in HSE06, plus any spin–orbit shift from r²SCAN in VASP, lined up by the atoms' potentials in each slab's middle, and followed to the interface along any field there.", "check_against_measurements": {"summary": "The barriers were compared with published measurements on 249 pairs, whatever face was measured and with a pair's two barriers related by its measured gap, and were 0.45 eV off for electrons and 0.53 for holes (root mean square), with the largest misses on wide gaps. Their differences between two substrates under one metal beat predicting none, though for electrons only narrowly without the gaps of over 5 eV, but those between two metals on one substrate didn't: they were 0.44 eV off against 0.38, though 70% of those measured at 0.2 eV or more had the right sign. The works were compared with those of 62 pairs, mostly from liquid drops on ceramics or glass and then raised by 28% (the median by which the solid metals' calculated surface energies exceed their liquids' measured surface tensions), and were 0.76 J/m² too high on average, most of all on nitrides, SiC and diamond, and their differences were worse than predicting none (1.04 against 0.54 J/m²). The dipole is unchecked. Where two metals' barriers were calculated to differ by 0.65 eV or more, the measured difference was typically a third of that, so a ranking of metals is the calculation's, and may not hold in real contacts. The 25 electron barriers that were calculated at 0.6 eV or less, with 1.5 eV or more for holes, were 0.5 eV too low on average. About a fifth of the library was added after this comparison: most of its magnets, ordered alloys and semimetals, every crystal of over 24 atoms, and those with Pr, Nd or a noble gas. Eleven electron barriers with those metals, seven of them Cr's, were then 0.77 eV off, or 0.43 without Cr on BN, which was 2.2 eV too low. Three more were stopped unfinished.", "properties": {"electron barrier": {"bar": "missed, with an error in a change of substrate of 0.63 eV, against a bar of 0.40 and 1.31 for predicting no change", "least_change_taken_as_resolved": "0.65 eV"}, "hole barrier": {"bar": "missed, with an error in a change of substrate of 0.80 eV, against a bar of 0.40 and 1.71 for predicting no change", "least_change_taken_as_resolved": "0.8 eV"}}, "failed": {"a barrier's change between two metals on one substrate": "an error of 0.44 eV, against a bar of 0.40 and 0.38 for predicting no change", "work of separation": "an error in a change of 1.04 J/m², against a bar of 0.45 and 0.54 for predicting no change"}}, "known_limit": "Against measurements of liquid metals on crystals with a gap, this method's works of separation did worse than predicting no change. They are those of ideal, clean faces, and can be many times the measured ones, above all on diamond, SiC and nitrides.", "warnings": ["ScAlN₂ is a small ordered cell, which stands for a crystal whose mixed atoms are usually disordered. Its gap and band edges may differ from a random one's by a few tenths of an eV.", "Nothing tests how far the two crystals would react in time, or whether this interface could be grown. Other faces, endings or oxygen contents can give very different values."], "substrate": {"formula": "ScAlN2", "space_group": "Pmc2_1", "lattice_lengths_A": [3.322, 5.916, 4.934], "face": "(110)", "cells_in_the_ending": 1, "outer_planes_before_relaxing": "ScAlN₂, ScAlN₂ at 1.0 Å, ScAlN₂ at 3.0 Å", "on_the_relaxed_bare_face": "each element's outermost atom lies at a depth of 0.0 Å for Sc, 0.1 Å for N and 0.5 Å for Al", "hse06_gap_eV": 4.21, "r2scan_rvv10_gap_without_spin_orbit_coupling_eV": 3.37, "spin_orbit_coupling_included": false, "bare_ionisation_energy_eV": 5.17, "bare_electron_affinity_eV": 0.96}, "film": {"formula": "Ir", "space_group": "Fm-3m", "lattice_lengths_A": [3.833, 3.833, 3.833], "face": "(100)", "cells_in_the_ending": 1, "outer_planes_before_relaxing": "Ir, Ir at 1.9 Å", "note": "The lattice lengths are the unstrained crystal's, and the bare levels the strained film's.", "bare_work_function_eV": 5.71}, "fit": "9 cells of Ir(100) on 2 of ScAlN₂(110), with [011] along [1-11], in 66.9 Å² and 175 atoms; the film is strained by +3.5% and −2.1% in the plane and −0.4% along its normal", "values": {"electron_barrier_eV": 2.32, "hole_barrier_eV": 1.89, "work_of_separation_J_per_m2": 3.21, "shortest_distance_across_A": 2.03, "interface_dipole_eV": 2.43}, "standard_errors": {}, "definitions": {"electron_barrier_eV": "The substrate's conduction edge less the Fermi level.", "hole_barrier_eV": "The Fermi level less the substrate's valence edge.", "work_of_separation_J_per_m2": "The energy to part the interface into two relaxed slabs, with the film still strained.", "shortest_distance_across_A": "The shortest distance between an atom of the substrate and one of the film.", "interface_dipole_eV": "How far joining raises the film's levels against the substrate's, from where a common vacuum level puts them."}, "search": ["the learned potential PET-MAD, with D3's dispersion, relaxed 32 placings, and has a work of separation of 3.05 J/m² for this one", "ScAlN₂ ends, before relaxing and in one cell of its face, in ScAlN₂, ScAlN₂ at 1.0 Å, ScAlN₂ at 3.0 Å", "ScAlN₂'s indices are on its ordered cell's axes, and its (110) is the (10-10) face of its parent wurtzite"], "other_endings": [], "bonding": "shortest distance across 2.03 Å (Ir–N, the film's atom first); contacts within 1.17 times their covalent radii and 0.7 Å of both atoms' shortest: Ir–N 9.0 per nm² at 2.03–2.22 Å, Ir–Al 7.5 per nm² at 2.57–2.91 Å, Ir–Sc 7.5 per nm² at 2.68–3.09 Å", "structure": {"cell_A": [[4.934, 6.784, 0.0], [-4.934, 6.784, 0.0], [0.0, 0.0, 44.8]], "symbols": "N Sc Al N N Al Sc N N Sc Al N N Al Sc N N Sc Al N N Al Sc N N Sc Al N N Al Sc N N Sc Al N N Al Sc N N Sc Al N N Al Sc N N Sc Al N N Al Sc N N Sc Al N N Al Sc N N Sc Al N N Al Sc N N Sc Al N N Al Sc N N Sc Al N N Al Sc N N Sc Al N N Al Sc N N Sc Al N N Al Sc N N Sc Al N N Al Sc N Ir Ir Ir Ir Ir Ir Ir Ir Ir Ir Ir Ir Ir Ir Ir Ir Ir Ir Ir Ir Ir Ir Ir Ir Ir Ir Ir Ir Ir Ir Ir Ir Ir Ir Ir Ir Ir Ir Ir Ir Ir Ir Ir Ir Ir Ir Ir Ir Ir Ir Ir Ir Ir Ir Ir Ir Ir Ir Ir Ir Ir Ir Ir", "substrate_atoms": 112, "positions_from_the_learned_potential_A": [[-0.44, 11.51, 6.69], [2.52, 4.68, 6.53], [-2.27, 8.01, 7.01], [-0.53, 7.91, 6.64], [1.93, 6.41, 7.46], [0.04, 6.36, 7.49], [-0.01, 9.66, 7.52], [-2.77, 9.68, 7.62], [4.61, 6.38, 9.46], [2.46, 6.29, 9.49], [-2.37, 9.66, 9.54], [-0.5, 9.54, 9.55], [-2.96, 8.08, 10.35], [0.08, 1.21, 10.42], [-0.01, 11.3, 10.46], [2.16, 4.48, 10.51], [-0.31, 8.01, 12.32], [-2.47, 7.97, 12.35], [2.56, 4.5, 12.39], [-0.5, 11.18, 12.45], [1.97, 2.95, 13.26], [0.09, 2.85, 13.32], [-0.0, 12.94, 13.36], [2.16, 6.12, 13.39], [-0.31, 9.64, 15.22], [-2.47, 9.59, 15.24], [2.56, 6.12, 15.29], [-0.5, 12.8, 15.35], [1.97, 4.58, 16.16], [0.09, 4.47, 16.21], [-0.0, 7.78, 16.26], [-2.77, 7.74, 16.28], [-0.31, 11.26, 18.12], [2.46, 4.44, 18.14], [-2.38, 7.75, 18.19], [-0.5, 7.64, 18.24], [1.97, 6.2, 19.05], [0.09, 6.1, 19.11], [-0.0, 9.41, 19.16], [-2.77, 9.37, 19.18], [-0.32, 12.91, 20.99], [2.46, 6.1, 21.05], [-2.38, 9.38, 21.06], [-0.5, 9.28, 21.12], [-2.99, 7.86, 21.94], [0.07, 0.96, 21.95], [-0.02, 11.06, 21.98], [2.17, 4.24, 22.09], [-0.4, 7.76, 23.78], [-2.58, 7.83, 23.95], [2.57, 4.29, 23.98], [-0.5, 10.92, 23.95], [1.87, 2.83, 24.88], [0.0, 2.56, 24.86], [0.09, 12.69, 24.88], [2.39, 5.85, 25.16], [-0.44, 4.73, 6.69], [-2.42, 4.68, 6.53], [2.67, 8.01, 7.01], [-0.53, 1.12, 6.64], [-3.0, 6.41, 7.46], [0.04, 13.14, 7.49], [-0.01, 2.88, 7.52], [2.16, 9.68, 7.62], [-0.33, 6.38, 9.46], [-2.48, 6.29, 9.49], [2.57, 9.66, 9.54], [-0.5, 2.75, 9.55], [1.97, 8.08, 10.35], [0.08, 7.99, 10.42], [-0.01, 4.52, 10.46], [-2.78, 4.48, 10.51], [-0.31, 1.23, 12.32], [2.46, 7.97, 12.35], [-2.38, 4.5, 12.39], [-0.5, 4.39, 12.45], [1.97, 9.74, 13.26], [0.09, 9.63, 13.32], [-0.0, 6.16, 13.36], [-2.77, 6.12, 13.39], [-0.31, 2.85, 15.22], [2.46, 9.59, 15.24], [-2.38, 6.12, 15.29], [-0.5, 6.02, 15.35], [-2.96, 4.58, 16.16], [0.09, 11.26, 16.21], [-0.0, 1.0, 16.26], [2.16, 7.74, 16.28], [-0.31, 4.48, 18.12], [-2.47, 4.44, 18.14], [2.56, 7.75, 18.19], [-0.5, 0.86, 18.24], [-2.96, 6.2, 19.05], [0.09, 12.88, 19.11], [-0.0, 2.63, 19.16], [2.16, 9.37, 19.18], [-0.3, 6.11, 21.01], [-2.47, 6.08, 21.04], [2.55, 9.36, 21.09], [-0.51, 2.52, 21.13], [1.99, 7.84, 22.08], [0.11, 7.74, 21.96], [0.01, 4.27, 22.03], [-2.81, 4.2, 22.06], [-0.29, 0.96, 23.83], [2.49, 7.72, 24.15], [-2.42, 4.2, 23.93], [-0.55, 4.13, 24.0], [1.85, 9.61, 25.12], [-0.05, 9.31, 24.76], [-0.42, 6.01, 24.9], [-2.68, 5.88, 24.74], [3.5, 5.16, 38.27], [1.58, 4.78, 36.46], [3.5, 5.16, 34.54], [1.59, 4.79, 32.62], [3.5, 5.16, 30.71], [1.55, 4.73, 28.83], [3.48, 5.19, 26.93], [1.31, 6.67, 38.27], [-0.61, 6.29, 36.46], [1.31, 6.67, 34.54], [-0.61, 6.29, 32.62], [1.31, 6.67, 30.7], [-0.6, 6.29, 28.78], [1.31, 6.62, 26.86], [-0.89, 8.18, 38.27], [-2.8, 7.8, 36.46], [-0.88, 8.18, 34.54], [-2.8, 7.8, 32.62], [-0.88, 8.18, 30.71], [-2.8, 7.78, 28.8], [-0.85, 8.2, 26.99], [1.85, 2.9, 38.27], [-0.06, 2.52, 36.46], [1.86, 2.9, 34.54], [-0.06, 2.52, 32.62], [1.88, 2.9, 30.72], [-0.07, 2.52, 28.86], [1.87, 2.88, 26.91], [-0.34, 4.41, 38.27], [-2.25, 4.03, 36.46], [-0.33, 4.41, 34.54], [-2.25, 4.03, 32.62], [-0.34, 4.41, 30.73], [-2.25, 4.07, 28.81], [-0.33, 4.38, 27.04], [-2.53, 5.91, 38.27], [0.49, 12.32, 36.46], [-2.53, 5.92, 34.54], [0.49, 12.32, 32.62], [-2.53, 5.92, 30.71], [0.47, 12.27, 28.77], [-2.53, 5.94, 26.83], [0.21, 0.64, 38.27], [3.23, 7.04, 36.46], [0.22, 0.64, 34.54], [3.23, 7.05, 32.62], [0.22, 0.63, 30.72], [3.23, 7.08, 28.81], [0.2, 0.66, 27.06], [2.95, 8.93, 38.27], [1.03, 8.55, 36.46], [2.96, 8.93, 34.54], [1.04, 8.55, 32.62], [2.94, 8.93, 30.7], [1.03, 8.5, 28.78], [3.04, 8.97, 26.78], [0.76, 10.44, 38.27], [-1.16, 10.06, 36.46], [0.76, 10.44, 34.54], [-1.15, 10.06, 32.62], [0.76, 10.43, 30.71], [-1.14, 10.11, 28.76], [0.77, 10.41, 26.91]], "relaxed_positions_A": [[-0.44, 11.51, 6.69], [2.52, 4.68, 6.53], [-2.27, 8.01, 7.01], [-0.53, 7.91, 6.64], [1.93, 6.41, 7.46], [0.04, 6.36, 7.49], [-0.01, 9.66, 7.52], [-2.77, 9.68, 7.62], [4.61, 6.38, 9.46], [2.46, 6.29, 9.49], [-2.37, 9.66, 9.54], [-0.5, 9.54, 9.55], [-2.96, 8.08, 10.35], [0.08, 1.21, 10.42], [-0.01, 11.3, 10.46], [2.16, 4.48, 10.51], [-0.31, 8.01, 12.32], [-2.47, 7.97, 12.35], [2.56, 4.5, 12.39], [-0.5, 11.18, 12.45], [1.97, 2.95, 13.26], [0.09, 2.85, 13.32], [-0.0, 12.94, 13.36], [2.16, 6.12, 13.39], [-0.31, 9.64, 15.22], [-2.47, 9.59, 15.24], [2.56, 6.12, 15.29], [-0.5, 12.8, 15.35], [1.97, 4.58, 16.16], [0.09, 4.47, 16.21], [-0.0, 7.78, 16.26], [-2.77, 7.74, 16.28], [-0.31, 11.26, 18.12], [2.46, 4.44, 18.14], [-2.38, 7.75, 18.19], [-0.5, 7.64, 18.24], [1.97, 6.2, 19.05], [0.09, 6.1, 19.11], [-0.0, 9.41, 19.16], [-2.77, 9.37, 19.18], [-0.33, 12.9, 20.99], [2.45, 6.1, 21.06], [-2.38, 9.38, 21.08], [-0.5, 9.27, 21.11], [-2.98, 7.85, 21.96], [0.07, 0.95, 21.96], [-0.03, 11.05, 21.99], [2.16, 4.24, 22.09], [-0.39, 7.74, 23.77], [-2.59, 7.83, 23.98], [2.57, 4.29, 23.99], [-0.49, 10.89, 23.96], [1.86, 2.84, 24.88], [-0.01, 2.56, 24.88], [0.1, 12.68, 24.87], [2.41, 5.84, 25.17], [-0.44, 4.73, 6.69], [-2.42, 4.68, 6.53], [2.67, 8.01, 7.01], [-0.53, 1.12, 6.64], [-3.0, 6.41, 7.46], [0.04, 13.14, 7.49], [-0.01, 2.88, 7.52], [2.16, 9.68, 7.62], [-0.33, 6.38, 9.46], [-2.48, 6.29, 9.49], [2.57, 9.66, 9.54], [-0.5, 2.75, 9.55], [1.97, 8.08, 10.35], [0.08, 7.99, 10.42], [-0.01, 4.52, 10.46], [-2.78, 4.48, 10.51], [-0.31, 1.23, 12.32], [2.46, 7.97, 12.35], [-2.38, 4.5, 12.39], [-0.5, 4.39, 12.45], [1.97, 9.74, 13.26], [0.09, 9.63, 13.32], [-0.0, 6.16, 13.36], [-2.77, 6.12, 13.39], [-0.31, 2.85, 15.22], [2.46, 9.59, 15.24], [-2.38, 6.12, 15.29], [-0.5, 6.02, 15.35], [-2.96, 4.58, 16.16], [0.09, 11.26, 16.21], [-0.0, 1.0, 16.26], [2.16, 7.74, 16.28], [-0.31, 4.48, 18.12], [-2.47, 4.44, 18.14], [2.56, 7.75, 18.19], [-0.5, 0.86, 18.24], [-2.96, 6.2, 19.05], [0.09, 12.88, 19.11], [-0.0, 2.63, 19.16], [2.16, 9.37, 19.18], [-0.31, 6.11, 21.0], [-2.48, 6.08, 21.05], [2.55, 9.36, 21.1], [-0.5, 2.51, 21.12], [2.0, 7.84, 22.08], [0.11, 7.73, 21.97], [0.01, 4.26, 22.03], [-2.82, 4.19, 22.05], [-0.3, 0.95, 23.83], [2.48, 7.72, 24.17], [-2.42, 4.18, 23.92], [-0.56, 4.1, 23.97], [1.84, 9.62, 25.15], [-0.05, 9.27, 24.79], [-0.43, 5.98, 24.89], [-2.67, 5.87, 24.73], [3.51, 5.16, 38.29], [1.59, 4.78, 36.48], [3.51, 5.16, 34.56], [1.6, 4.79, 32.64], [3.52, 5.17, 30.73], [1.58, 4.75, 28.83], [3.5, 5.19, 26.95], [1.32, 6.67, 38.29], [-0.6, 6.29, 36.48], [1.32, 6.67, 34.56], [-0.6, 6.29, 32.64], [1.32, 6.67, 30.72], [-0.59, 6.29, 28.79], [1.32, 6.64, 26.86], [-0.88, 8.18, 38.29], [-2.79, 7.8, 36.48], [-0.87, 8.18, 34.56], [-2.79, 7.8, 32.64], [-0.86, 8.19, 30.72], [-2.78, 7.79, 28.81], [-0.85, 8.19, 27.01], [1.86, 2.9, 38.29], [-0.05, 2.52, 36.48], [1.87, 2.9, 34.56], [-0.05, 2.52, 32.64], [1.88, 2.91, 30.73], [-0.05, 2.53, 28.85], [1.88, 2.87, 26.91], [-0.33, 4.41, 38.29], [-2.24, 4.03, 36.48], [-0.32, 4.41, 34.56], [-2.24, 4.03, 32.64], [-0.33, 4.41, 30.74], [-2.25, 4.05, 28.81], [-0.32, 4.39, 27.07], [-2.52, 5.91, 38.29], [0.5, 12.32, 36.48], [-2.52, 5.92, 34.56], [0.5, 12.32, 32.64], [-2.52, 5.91, 30.72], [0.48, 12.29, 28.78], [-2.53, 5.94, 26.84], [0.22, 0.64, 38.29], [3.24, 7.05, 36.48], [0.23, 0.64, 34.56], [3.24, 7.05, 32.64], [0.22, 0.63, 30.74], [3.24, 7.07, 28.82], [0.22, 0.66, 27.08], [2.96, 8.93, 38.29], [1.04, 8.55, 36.48], [2.97, 8.93, 34.56], [1.05, 8.55, 32.64], [2.96, 8.93, 30.71], [1.05, 8.52, 28.79], [3.04, 8.96, 26.79], [0.77, 10.44, 38.29], [-1.15, 10.06, 36.48], [0.77, 10.44, 34.56], [-1.14, 10.06, 32.64], [0.77, 10.43, 30.72], [-1.13, 10.09, 28.78], [0.78, 10.43, 26.92]], "largest_force_eV_per_A": 0.078}, "run_times": ["structure search with the learned potential PET-MAD and D3 (175 atoms): 275 s on 16 vCPUs (AMD EPYC).", "r²SCAN+rVV10 potentials and edges of a bulk crystal in our DFT code (8 atoms): 4 s on 16 vCPUs (AMD EPYC).", "HSE06 band edges of a bulk crystal in our DFT code (8 atoms): 5 s on 16 vCPUs (AMD EPYC).", "r²SCAN+rVV10 relaxation of a slab in our DFT code, 3 runs (63 to 175 atoms): 43 to 319 s each on 16 vCPUs (AMD EPYC, Intel Xeon).", "r²SCAN+rVV10 single point of a slab in our DFT code, 3 runs (63 to 175 atoms): 62 to 367 s each on 16 vCPUs (AMD EPYC)."]}